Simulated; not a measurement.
{"material": "P-4m2 Si₃Ge(112) [diamond structure (110)] on P31c Si₃N₄(10-10)", "family": "junctions of semiconductors and insulators", "design": {"substrate": "Si3N4 P31c", "film": "Si3Ge", "fit": 1}, "method": "One abrupt interface between two stoichiometric slabs in vacuum, at 0 K, with the film strained to the substrate. Indices are on the axes of each space group's standard setting. Each crystal was relaxed beforehand in r²SCAN+rVV10 in VASP. The learned potential PET-MAD ranked its faces and endings, and with D3 chose the arrangement, and but for magnetic metals and some other magnets set the film's thinning and inner displacements and each slab's far face, which DFT holds as they are. r²SCAN+rVV10 in our DFT code (PAW, 480 eV, dipole correction) relaxed up to 6 Å on each side of the interface, and the same atoms of each slab alone, for up to three pairs of endings. The values are those of the pair with the highest work of separation less the cost of its two cuts, which is the potential's less what the bare slabs gain in DFT. Band edges are those of the unstrained bulk crystals in HSE06, plus any spin–orbit shift from r²SCAN in VASP, lined up by the atoms' potentials in each slab's middle, and followed to the interface along any field there.", "check_against_measurements": {"summary": "The valence offsets were compared with published measurements on 103 pairs, whatever face was measured, and the conduction offsets on 40, many of them derived from measured gaps. They were 0.91 and 0.93 eV off (root mean square). Half of the valence offsets were within 0.38 eV, but 19 missed by over 1 eV, and the worst by 3.9 eV. Sorted afterwards, those with a face that is said to be made neutral by a partly filled plane, or with a warning of a field, did no better than predicting no change, and those with a gap of over 6 eV were about 1.2 eV off. The work and the dipole are unchecked. About a fifth of the library was added after this comparison: most of its magnets, ordered alloys and semimetals, every crystal of over 24 atoms, and those with Pr, Nd or a noble gas.", "properties": {"valence offset": {"bar": "missed, with a mean error in a change of 0.92 eV, against a bar of 0.35 and 1.76 for predicting no change", "least_change_taken_as_resolved": "0.95 eV"}, "conduction offset": {"bar": "missed, with a mean error in a change of 0.70 eV, against a bar of 0.35 and 1.42 for predicting no change", "least_change_taken_as_resolved": "0.95 eV"}}}, "warnings": ["Only those faces of Si₃N₄ that have small cells were tried, so it may have one of lower energy.", "Si₃Ge is a small ordered cell, which stands for a crystal whose mixed atoms are usually disordered. Its gap and band edges may differ from a random one's by a few tenths of an eV.", "Nothing tests how far the two crystals would react in time, or whether this interface could be grown. Other faces, endings or oxygen contents can give very different values."], "caution": "Some of these results are doubtful; see the notes after them.", "substrate": {"formula": "Si3N4", "space_group": "P31c", "lattice_lengths_A": [7.744, 7.744, 5.614], "face": "(10-10)", "cells_in_the_ending": 1, "outer_planes_before_relaxing": "Si, SiN at 0.7 Å, N₄ at 1.2 Å, Si at 1.7 Å (the cut goes through a plane of Si₂, and leaves it partly filled, with Si)", "on_the_relaxed_bare_face": "each element's outermost atom lies at a depth of 0.0 Å for Si and 0.1 Å for N", "hse06_gap_eV": 6.14, "r2scan_rvv10_gap_without_spin_orbit_coupling_eV": 5.31, "spin_orbit_coupling_included": false, "bare_ionisation_energy_eV": 6.66, "bare_electron_affinity_eV": 0.52}, "film": {"formula": "Si3Ge", "space_group": "P-4m2", "lattice_lengths_A": [3.868, 3.868, 5.496], "face": "(112)", "cells_in_the_ending": 1, "outer_planes_before_relaxing": "Si₃Ge, Si₃Ge at 2.0 Å", "on_the_relaxed_bare_face": "each element's outermost atom lies at a depth of 0.0 Å for Ge and 0.3 Å for Si", "note": "The lattice lengths are the unstrained crystal's, and the bare levels the strained film's.", "hse06_gap_eV": 0.82, "r2scan_rvv10_gap_without_spin_orbit_coupling_eV": 0.47, "spin_orbit_coupling_included": true, "bare_ionisation_energy_eV": 5.29, "bare_electron_affinity_eV": 4.46}, "fit": "1 cell of Si₃Ge(112) on 1 of Si₃N₄(10-10), with [1-10] along [0001], in 43.5 Å² and 136 atoms; the film is strained by +2.6% and −0.1% in the plane and −0.8% along its normal", "values": {"valence_offset_eV": 2.09, "conduction_offset_eV": -3.22, "work_of_separation_J_per_m2": 2.49, "shortest_distance_across_A": 1.73, "interface_dipole_eV": 0.72, "alignment": "straddling (type I), with the lower conduction edge in Si₃Ge and the higher valence edge in Si₃Ge"}, "standard_errors": {"work_of_separation_J_per_m2": 0.09, "valence_offset_eV": 0.03, "conduction_offset_eV": 0.03, "interface_dipole_eV": 0.92, "shortest_distance_across_A": 0.01}, "definitions": {"valence_offset_eV": "The film's valence edge less the substrate's.", "conduction_offset_eV": "The film's conduction edge less the substrate's.", "work_of_separation_J_per_m2": "The energy to part the interface into two relaxed slabs, with the film still strained.", "shortest_distance_across_A": "The shortest distance between an atom of the substrate and one of the film.", "interface_dipole_eV": "How far joining raises the film's levels against the substrate's, from where a common vacuum level puts them.", "standard_errors": "Rough allowances for tied endings, a field in a slab, charge in r²SCAN's bands or a semimetal's gap on the k-mesh. They aren't statistical, and leave out the method's own error."}, "search": ["the learned potential PET-MAD, with D3's dispersion, relaxed 64 placings of 2 pairs of endings, and has a work of separation of 2.45 J/m² for this one", "Si₃N₄ ends, before relaxing and in one cell of its face, in Si, SiN at 0.7 Å, N₄ at 1.2 Å, Si at 1.7 Å (the cut goes through a plane of Si₂, and leaves it partly filled, with Si)", "Si₃Ge ends, before relaxing and in one cell of its face, in Si₃Ge, Si₃Ge at 2.0 Å", "Si₃Ge's indices are on its ordered cell's axes, and its (112) is the (110) face of its parent diamond structure", "the far face of Si₃Ge, away from the interface, is capped with hydrogen, which the count of atoms includes"], "other_endings": ["in the same DFT with Si₃N₄ ending in N₂, Si₂N at 0.5 Å, Si at 1.1 Å, Si at 1.7 Å (the cut goes through a plane of N₄, and leaves it partly filled, with N₂), which ranks 0.05 J/m² behind: valence offset +2.03 eV, conduction offset −3.29 eV, dipole −1.12 eV and work of separation 2.67 J/m², with a bare ionisation energy of 8.44 eV for Si₃N₄ and Si–N nearest across (its joined cell's furthest atom, of Si, moved 0.69 Å; less sure, for a rearranged bare slab)", "another pair of endings ties with the first, in this ranking or in the potential's alone, so its values could have come first"], "bonding": "shortest distance across 1.73 Å (Si–N, the film's atom first); contacts within 1.17 times their covalent radii and 0.7 Å of both atoms' shortest: Si–N 4.6 per nm² at 1.73–1.75 Å, Si–Si 2.3 per nm² at 2.31 Å, Ge–Si 2.3 per nm² at 2.42 Å", "structure": {"cell_A": [[5.614, 0.0, 0.0], [0.0, 7.744, 0.0], [0.0, 0.0, 57.6]], "symbols": "Si Si N N N N N Si Si Si Si N N N N N N Si Si Si Si N N N N N Si Si Si Si N N N N N Si Si Si Si N N N N N N Si Si Si Si N N N N N Si Si Si Si N N N N N Si Si Si Si N N N N N N Si Si Si Si N N N N N Si Si Si Ge Si Si Si Ge Si Si Si Ge Si Si Si Ge Si Si Si Ge Si Si Si Ge Si Si Si Ge Si Si Si Ge Si Si Si Ge Si Si Si Ge Si Si Si Ge Si Si Si Ge Si Si H H H H", "substrate_atoms": 84, "positions_from_the_learned_potential_A": [[5.57, 0.75, 7.15], [2.64, 2.34, 7.77], [1.6, 1.05, 7.29], [4.28, 1.63, 7.62], [2.19, 3.83, 7.42], [0.08, 6.88, 7.64], [2.95, 6.31, 8.0], [1.68, 7.31, 8.25], [4.45, 6.42, 8.76], [4.41, 1.58, 9.44], [2.66, 4.72, 8.74], [4.35, 4.86, 9.43], [2.89, 2.3, 9.59], [1.59, 7.73, 9.92], [4.46, 7.7, 9.93], [0.17, 2.43, 9.93], [1.47, 4.97, 10.05], [5.58, 4.11, 10.36], [1.6, 1.61, 10.45], [1.62, 6.41, 11.0], [4.44, 7.4, 11.6], [0.22, 6.51, 12.02], [3.02, 6.5, 12.0], [5.3, 3.87, 12.1], [1.53, 1.69, 12.17], [4.34, 1.16, 12.48], [5.61, 2.3, 12.75], [5.61, 5.22, 13.13], [2.81, 1.35, 13.3], [2.81, 6.17, 13.68], [1.53, 5.03, 13.95], [4.34, 5.56, 14.26], [2.49, 7.74, 14.33], [0.22, 2.66, 14.43], [3.02, 2.63, 14.45], [1.64, 3.56, 14.87], [4.45, 2.56, 15.45], [4.45, 5.5, 15.99], [2.81, 0.22, 16.02], [4.34, 1.03, 16.26], [3.02, 6.32, 16.55], [1.64, 3.87, 16.57], [4.45, 3.87, 16.57], [0.22, 6.32, 16.59], [1.53, 1.03, 16.87], [5.61, 0.22, 17.12], [1.64, 5.5, 17.14], [1.64, 2.56, 17.69], [4.45, 3.56, 18.27], [0.22, 2.63, 18.68], [3.02, 2.66, 18.7], [5.3, 0.0, 18.8], [1.53, 5.56, 18.88], [4.34, 5.03, 19.18], [5.61, 6.17, 19.45], [5.61, 1.35, 19.84], [2.81, 5.22, 20.0], [2.81, 2.3, 20.39], [1.53, 1.16, 20.66], [4.33, 1.68, 20.96], [2.49, 3.88, 21.05], [0.23, 6.52, 21.14], [3.04, 6.5, 21.16], [1.65, 7.42, 21.55], [4.46, 6.44, 22.16], [4.45, 1.64, 22.69], [2.83, 4.1, 22.74], [4.35, 4.93, 23.02], [3.02, 2.46, 23.26], [1.64, 0.0, 23.22], [4.49, 0.01, 23.28], [0.21, 2.5, 23.24], [1.58, 4.92, 23.63], [0.02, 4.12, 23.84], [1.61, 1.63, 23.78], [1.67, 6.47, 24.4], [4.49, 7.42, 24.99], [0.24, 6.46, 25.4], [2.94, 6.86, 25.48], [5.35, 3.85, 25.55], [1.44, 1.57, 25.49], [4.3, 1.12, 25.95], [5.59, 2.24, 26.22], [2.64, 0.65, 26.34], [3.51, 4.99, 49.2], [4.83, 3.02, 49.18], [4.84, 6.92, 49.17], [3.46, 1.08, 49.17], [0.67, 6.93, 47.32], [2.05, 4.96, 47.31], [2.05, 1.1, 47.29], [0.65, 3.01, 47.28], [3.46, 1.12, 45.4], [4.85, 6.9, 45.39], [4.86, 3.03, 45.38], [3.46, 4.94, 45.37], [0.65, 3.06, 43.47], [2.04, 1.09, 43.46], [2.07, 4.96, 43.46], [0.65, 6.86, 43.45], [3.46, 4.99, 41.55], [4.84, 3.02, 41.54], [4.87, 6.89, 41.54], [3.46, 1.04, 41.53], [0.65, 6.92, 39.63], [2.04, 4.94, 39.62], [2.07, 1.07, 39.62], [0.65, 2.97, 39.61], [3.46, 1.1, 37.7], [4.84, 6.87, 37.69], [4.87, 3.0, 37.69], [3.46, 4.9, 37.68], [0.65, 3.03, 35.78], [2.04, 1.05, 35.77], [2.07, 4.93, 35.77], [0.65, 6.82, 35.76], [3.46, 4.95, 33.86], [4.84, 2.98, 33.85], [4.87, 6.85, 33.85], [3.46, 1.01, 33.84], [0.66, 6.85, 31.94], [2.11, 4.94, 31.84], [2.02, 1.03, 32.0], [0.64, 2.98, 31.89], [3.46, 0.96, 30.15], [5.07, 6.94, 29.86], [4.72, 2.97, 30.05], [3.46, 4.98, 29.76], [0.66, 2.65, 28.38], [1.73, 0.54, 28.58], [2.12, 4.41, 27.84], [0.3, 5.14, 26.55], [2.67, 5.0, 50.44], [0.09, 2.99, 50.45], [0.04, 6.96, 50.43], [2.63, 1.07, 50.41]], "relaxed_positions_A": [[5.57, 0.75, 7.15], [2.64, 2.34, 7.77], [1.6, 1.05, 7.29], [4.28, 1.63, 7.62], [2.19, 3.83, 7.42], [0.08, 6.88, 7.64], [2.95, 6.31, 8.0], [1.68, 7.31, 8.25], [4.45, 6.42, 8.76], [4.41, 1.58, 9.44], [2.66, 4.72, 8.74], [4.35, 4.86, 9.43], [2.89, 2.3, 9.59], [1.59, 7.73, 9.92], [4.46, 7.7, 9.93], [0.17, 2.43, 9.93], [1.47, 4.97, 10.05], [5.58, 4.11, 10.36], [1.6, 1.61, 10.45], [1.62, 6.41, 11.0], [4.44, 7.4, 11.6], [0.22, 6.51, 12.02], [3.02, 6.5, 12.0], [5.3, 3.87, 12.1], [1.53, 1.69, 12.17], [4.34, 1.16, 12.48], [5.61, 2.3, 12.75], [5.61, 5.22, 13.13], [2.81, 1.35, 13.3], [2.81, 6.17, 13.68], [1.53, 5.03, 13.95], [4.34, 5.56, 14.26], [2.49, 7.74, 14.33], [0.22, 2.66, 14.43], [3.02, 2.63, 14.45], [1.64, 3.56, 14.87], [4.45, 2.56, 15.45], [4.45, 5.5, 15.99], [2.81, 0.22, 16.02], [4.34, 1.03, 16.26], [3.02, 6.32, 16.55], [1.64, 3.87, 16.57], [4.45, 3.87, 16.57], [0.22, 6.32, 16.59], [1.53, 1.03, 16.87], [5.61, 0.22, 17.12], [1.64, 5.5, 17.14], [1.64, 2.56, 17.69], [4.45, 3.56, 18.27], [0.22, 2.63, 18.68], [3.02, 2.66, 18.7], [5.3, 0.0, 18.8], [1.53, 5.56, 18.88], [4.34, 5.03, 19.18], [5.61, 6.17, 19.45], [5.61, 1.35, 19.84], [2.81, 5.22, 20.0], [2.81, 2.3, 20.39], [1.53, 1.16, 20.66], [4.33, 1.68, 20.96], [2.5, 3.88, 21.05], [0.22, 6.52, 21.14], [3.04, 6.5, 21.16], [1.64, 7.42, 21.55], [4.46, 6.44, 22.16], [4.44, 1.64, 22.7], [2.82, 4.1, 22.74], [4.34, 4.93, 23.02], [3.02, 2.46, 23.26], [1.63, 0.0, 23.23], [4.49, 0.02, 23.29], [0.21, 2.5, 23.25], [1.57, 4.92, 23.63], [0.02, 4.11, 23.85], [1.61, 1.63, 23.8], [1.67, 6.47, 24.41], [4.49, 7.43, 25.0], [0.23, 6.46, 25.4], [2.94, 6.86, 25.49], [5.36, 3.85, 25.56], [1.44, 1.56, 25.51], [4.3, 1.12, 25.98], [5.59, 2.25, 26.24], [2.63, 0.63, 26.37], [3.54, 4.99, 49.24], [4.87, 3.02, 49.22], [4.88, 6.93, 49.21], [3.49, 1.08, 49.2], [0.71, 6.93, 47.35], [2.09, 4.96, 47.35], [2.08, 1.1, 47.32], [0.69, 3.01, 47.32], [3.5, 1.12, 45.43], [4.89, 6.9, 45.42], [4.9, 3.03, 45.41], [3.5, 4.94, 45.4], [0.69, 3.06, 43.51], [2.07, 1.09, 43.5], [2.1, 4.96, 43.5], [0.69, 6.86, 43.49], [3.5, 4.99, 41.59], [4.88, 3.02, 41.58], [4.91, 6.89, 41.58], [3.5, 1.05, 41.57], [0.69, 6.92, 39.66], [2.07, 4.95, 39.65], [2.1, 1.07, 39.65], [0.69, 2.97, 39.64], [3.5, 1.1, 37.74], [4.88, 6.87, 37.73], [4.91, 3.0, 37.73], [3.5, 4.9, 37.72], [0.69, 3.03, 35.82], [2.07, 1.06, 35.81], [2.1, 4.93, 35.81], [0.69, 6.83, 35.8], [3.5, 4.96, 33.89], [4.88, 2.98, 33.88], [4.91, 6.85, 33.88], [3.5, 1.01, 33.87], [0.69, 6.86, 31.96], [2.13, 4.94, 31.88], [2.06, 1.03, 32.02], [0.65, 2.98, 31.91], [3.45, 0.96, 30.13], [5.1, 6.95, 29.88], [4.72, 2.97, 30.07], [3.48, 4.99, 29.8], [0.67, 2.64, 28.41], [1.68, 0.49, 28.6], [2.11, 4.43, 27.86], [0.3, 5.15, 26.56], [2.71, 5.0, 50.48], [0.12, 2.99, 50.49], [0.08, 6.96, 50.46], [2.67, 1.07, 50.45]], "largest_force_eV_per_A": 0.076}, "notes_on_the_results": {"warnings": ["Alone, the slab of Si₃N₄ has states deep in its gap, as a face that isn't fully reconstructed does. Its bare levels, the dipole and the work may therefore be far from a real surface's, and so may the line-up where the crystals hardly bond.", "The joined cell has rearranged, moving an atom of Si in Si₃Ge by 2.3 Å, and another search could end elsewhere.", "The crystals have begun to react or mix, and the values include that. These atoms have lost at least half of their shortest bonds to their own crystal, and are bonded to the other: 1 Si of Si₃Ge (from Ge to N)."]}, "run_times": ["structure search with the learned potential PET-MAD and D3 (136 atoms): 1,167 s on 16 vCPUs (AMD EPYC).", "r²SCAN+rVV10 potentials and edges of a bulk crystal in our DFT code, 2 runs (4 to 28 atoms): 4 to 8 s each on 16 vCPUs (AMD EPYC).", "HSE06 band edges of a bulk crystal in our DFT code, 2 runs (4 to 28 atoms): 7 to 12 s each on 16 vCPUs (AMD EPYC).", "r²SCAN+rVV10 relaxation of a slab in our DFT code, 5 runs (52 to 136 atoms): 53 to 237 s each on 16 vCPUs (AMD EPYC).", "r²SCAN+rVV10 single point of a slab in our DFT code, 5 runs (52 to 136 atoms): 23 to 138 s each on 16 vCPUs (AMD EPYC, Intel Xeon)."]}